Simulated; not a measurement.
{"property": "nucleation of a metal on a surface: a small cluster, flat against heaped", "metal": "Rh", "atoms": 4, "substrate": "monolayer WS₂", "series": ["Rh clusters on monolayer WS₂, by the number of atoms", "Clusters of 4 atoms on monolayer WS₂, by the metal", "Clusters of 4 Rh atoms, by the substrate"], "slab": "It's one free-standing layer. Its cell has 48 atoms.", "method": "Plane-wave PAW DFT, with a dipole correction, a 2×2 k-mesh and 0.03 eV of Gaussian smearing, from which the energies are extrapolated to none. r²SCAN+rVV10 (cutoff 450 eV) chose the structures. PBEsol (420 eV) and rev-vdW-DF2 (420 eV) relaxed those again wherever they give a value, with no wider search. Each of these has its own lattice constant. HSE06+D3(BJ) (420 eV) gives single points on r²SCAN+rVV10's structures. In the DFT code each final energy had a search for lower electronic states with collinear spins, which doesn't try every magnetic order. There is no spin–orbit, zero-point or thermal term, and no vibrations were calculated. The free atom is in each method's lowest state, which needn't be the real atom's.", "search": "The learned potentials PET-MAD-S v1.6.0 and PET-OMat-S v1.0.0 (with D3) and a third one relaxed 450 random, grown and altered starts, and any that split or came within 4.3 Å of its periodic image was dropped. r²SCAN+rVV10 at 450 eV on a 1×1 k-mesh shifted off Γ began to relax 21 of their low structures, and went on with 5, of which 3 had the full settings. A potential also chose some of the relaxations' steps, but every structure here ends on DFT's own forces (at most 0.06 eV/Å, or 0.08 in the other relaxed methods).", "definitions": "A cluster is heaped if an atom sits on top of others, or stands over 1.2 Å above one and clearly further from the slab, so an upright one counts. Any other is called flat, and can be tilted, puckered or even three-dimensional. Either may be a saddle. One under which a bond of the slab has parted counts apart, as reacted. Reactions, alloying and defects weren't searched for. But for their difference, the energies are of the lower of flat and heaped, and a positive binding is a gain.", "known_errors": "This method missed our own marks against measurements. In r²SCAN+rVV10, dimers' binding on metals had a median error of 47% (0.09 eV; always guessing the measured median gives 34%), too strong in 6 of 14, with the right sign in 10 of 11 changes over 0.1 eV. Lone atoms' binding, nearly all on metals, had a median error of 26% (0.53 eV; always guessing the measured median gives 15%), too strong in 21 of 26, with the right sign in 48 of 62 changes over 0.1 eV. Whether the flat cluster of six is the lower gave the observed wetting in 50 of 59 pairs, and wrongly said 'wets' in 9 and 'does not wet' in 0, while guessing that metals alone are wetted gets 50. No nitride, silica or passivated face was among these. A search of twice the effort from another seed, on 25 random pairs of this sort, ended over 0.1 eV lower for 8 of 129 structures and as much higher for 1 (by at most 1.2 eV, or 11% of that one's binding against free atoms). It found 6 forms that the first hadn't, and missed 3. With a denser mesh (and a metal one layer thicker) or a wider sheet, the binding per atom of 12 clusters of four against free atoms moved by at most 0.09 eV (2%). Heaped less flat moved by at most 0.11 eV (10% of its mean size), but for one case whose new search missed the lowest heap, by 2.0 eV.", "energies_eV": {"heaped less flat, for the whole cluster (positive if flat is lower)": {"r²SCAN+rVV10": -0.7, "PBEsol": -0.21, "rev-vdW-DF2": -0.5, "HSE06+D3(BJ)": -0.49}, "binding per atom, against lone adatoms": {"r²SCAN+rVV10": 0.81, "PBEsol": 0.77, "rev-vdW-DF2": 0.79, "HSE06+D3(BJ)": 0.64}, "binding of the last atom, against a lone adatom": {"r²SCAN+rVV10": 1.56, "PBEsol": 1.23, "rev-vdW-DF2": 1.48}, "energy per atom over the bulk metal": {"r²SCAN+rVV10": 2.31, "PBEsol": 2.34, "rev-vdW-DF2": 2.33}, "binding per atom, against free atoms": {"r²SCAN+rVV10": 3.47, "PBEsol": 4.34, "rev-vdW-DF2": 3.78, "HSE06+D3(BJ)": 3.11}, "binding against two clusters, of 2 and 2 atoms": {"r²SCAN+rVV10": 1.83, "PBEsol": 1.49, "rev-vdW-DF2": 1.68, "HSE06+D3(BJ)": 1.55}}, "agreement_on_the_sign": {"heaped less flat, for the whole cluster (positive if flat is lower)": "all 4 methods agree", "binding per atom, against lone adatoms": "all 4 methods agree"}, "structures_in_r²SCAN+rVV10": {"surface_cell_ang": [[12.68, 0.0], [6.34, 10.98]], "flat": {"shape": "planar", "raised_atoms": 0, "distances_between_neighbours_ang": [2.84, 2.89, 2.89, 2.95, 2.95], "each_atom's_nearest_in_the_slab_ang": ["S 2.12, S 2.33, S 2.33", "S 2.21, S 2.32, S 2.42", "S 2.21, S 2.32, S 2.42", "S 2.20, S 2.20, S 2.37"], "heights_over_the_clean_slab's_highest_atom_but_H_ang": [1.23, 1.35, 1.35, 1.23], "largest_move_of_a_slab_atom_but_H_ang": 0.14, "bader_charge_e": 0.56, "atoms'_Hirshfeld_moments_muB": [0.4, 1.0, 1.0, 0.6], "moment_of_the_cell_muB": 4.0, "highest_filled_and_lowest_empty_level_on_the_mesh_from_the_vacuum_eV": [-4.73, -4.43], "binding_within_the_cluster_lifted_off_and_frozen_eV": 6.19, "binding_of_that_frozen_cluster_to_the_slab_eV": 7.0, "distance_to_its_periodic_image_ang": 8.6, "atoms_from_its_middle_ang": ["Rh -2.19 -1.27 -0.06", "Rh -0.72 1.22 0.06", "Rh 0.70 -1.24 0.06", "Rh 2.22 1.28 -0.06"], "nearest_slab_atoms_ang": ["S -0.77 -0.44 -1.39", "S 0.76 2.42 -1.25", "S 2.48 -0.55 -1.25", "S -4.01 -0.43 -1.24", "S -2.37 -3.26 -1.24", "S 4.01 2.31 -1.24", "S 0.81 -3.26 -1.26", "S -2.42 2.33 -1.26", "W 2.40 1.38 -2.83", "W -2.39 -1.38 -2.87", "W 0.85 -1.42 -2.86", "W -0.80 1.44 -2.86"]}, "heaped": {"shape": "three-dimensional", "raised_atoms": 1, "distances_between_neighbours_ang": [2.55, 2.57, 2.57, 2.78, 2.78, 2.84], "each_atom's_nearest_in_the_slab_ang": ["S 2.19, S 2.36, S 2.37", "S 2.19, S 2.38, S 2.38", "S 3.46", "S 2.19, S 2.36, S 2.38"], "heights_over_the_clean_slab's_highest_atom_but_H_ang": [1.31, 1.33, 3.3, 1.31], "largest_move_of_a_slab_atom_but_H_ang": 0.16, "bader_charge_e": 0.44, "atoms'_Hirshfeld_moments_muB": [0.5, 0.7, 1.7, 0.6], "moment_of_the_cell_muB": 4.0, "highest_filled_and_lowest_empty_level_on_the_mesh_from_the_vacuum_eV": [-4.45, -4.03], "binding_within_the_cluster_lifted_off_and_frozen_eV": 8.59, "binding_of_that_frozen_cluster_to_the_slab_eV": 5.3, "distance_to_its_periodic_image_ang": 9.8, "atoms_from_its_middle_ang": ["Rh 1.40 -0.83 -0.50", "Rh -1.39 -0.80 -0.49", "Rh 0.01 0.00 1.49", "Rh -0.02 1.62 -0.50"], "nearest_slab_atoms_ang": ["S 0.01 0.00 -1.97", "S 1.60 -2.81 -1.77", "S -1.64 2.79 -1.77", "S 3.22 0.01 -1.76", "S 1.62 2.78 -1.77", "S -3.21 0.01 -1.78", "S -1.59 -2.79 -1.78", "W 1.62 -0.95 -3.39", "W -0.01 1.88 -3.39", "W -1.62 -0.94 -3.41"]}}, "states_in_HSE06+D3(BJ)": {"flat": {"moment_of_the_cell_muB": 4.0, "highest_filled_and_lowest_empty_level_on_the_mesh_from_the_vacuum_eV": [-4.91, -4.03]}, "heaped": {"moment_of_the_cell_muB": 4.0, "highest_filled_and_lowest_empty_level_on_the_mesh_from_the_vacuum_eV": [-4.8, -3.6]}, "clean slab": {"band_edges_from_the_vacuum_on_a_3x3_mesh_through_Gamma_eV": [-6.12, -3.79]}, "D3's_part_of_heaped_less_flat_which_can_jump_with_coordination_eV": 0.31}, "lone_adatom": {"binding_against_the_free_atom_eV": {"r²SCAN+rVV10": 2.67, "PBEsol": 3.57, "rev-vdW-DF2": 2.99, "HSE06+D3(BJ)": 2.47}, "in_r²SCAN+rVV10": {"each_atom's_nearest_in_the_slab_ang": ["S 2.25, S 2.25, S 2.27"], "heights_over_the_clean_slab's_highest_atom_but_H_ang": [1.22], "largest_move_of_a_slab_atom_but_H_ang": 0.14, "bader_charge_e": 0.25, "atoms'_Hirshfeld_moments_muB": [0.7], "moment_of_the_cell_muB": 1.0, "highest_filled_and_lowest_empty_level_on_the_mesh_from_the_vacuum_eV": [-5.06, -4.7]}}, "free_atom's_unpaired_electrons": {"r²SCAN+rVV10": 3.0, "PBEsol": 3.0, "rev-vdW-DF2": 3.0, "HSE06+D3(BJ)": 3.0}, "bulk_metal_cohesive_energy_eV": {"r²SCAN+rVV10": 5.79, "PBEsol": 6.68, "rev-vdW-DF2": 6.11}, "clean_slab_in_r²SCAN+rVV10": {"band_edges_from_the_vacuum_on_a_3x3_mesh_through_Gamma_eV": [-5.95, -3.98]}, "other_runs": "Those of the lone adatom, the clean slab and the other references are in this pair's record of two atoms, and each smaller cluster's in its own.", "run_times": ["relaxations with a learned potential, and not DFT, 5 runs (52 atoms): 2 to 19 s each on one shared H100.", "search for a cluster's structures on the learned potential PET-MAD-S v1.6.0 (52 atoms): 133 s on 8 vCPUs (Intel Xeon).", "search for a cluster's structures on the learned potential PET-OMat-S v1.0.0 (52 atoms): 122 s on 8 vCPUs (Intel Xeon).", "r²SCAN+rVV10 points of a first look at a cluster, in the DFT code, 12 runs (52 atoms): 79 to 395 s each on 8 vCPUs (AMD EPYC, Intel Xeon).", "r²SCAN+rVV10 points of a first look at a cluster (first steps chosen on PET-MAD-S v1.6.0, corrected to them), in the DFT code, 5 runs (52 atoms): 96 to 244 s each on 8 vCPUs (AMD EPYC, Intel Xeon).", "r²SCAN+rVV10 points of a first look at a cluster (first steps chosen on PET-OMat-S v1.0.0, corrected to them), in the DFT code, 4 runs (52 atoms): 88 to 470 s each on 8 vCPUs (AMD EPYC, Intel Xeon).", "r²SCAN+rVV10 points that relax a cluster (first steps chosen on PET-OMat-S v1.0.0, corrected to them), in the DFT code (52 atoms): 29 s on 8 vCPUs (AMD EPYC).", "r²SCAN+rVV10 points that relax a cluster, in the DFT code, 3 runs (52 atoms): 75 to 174 s each on 8 vCPUs (AMD EPYC, Intel Xeon).", "r²SCAN+rVV10 points that relax a cluster (first steps chosen on PET-MAD-S v1.6.0, corrected to them), in the DFT code (52 atoms): 119 s on 8 vCPUs (AMD EPYC).", "r²SCAN+rVV10 points that relax a cluster, with the search for lower states (first steps chosen on PET-OMat-S v1.0.0, corrected to them), in the DFT code (52 atoms): 556 s on 16 vCPUs (Intel Xeon).", "r²SCAN+rVV10 points that relax a cluster, with the search for lower states, in the DFT code, 2 runs (52 atoms): 417 to 723 s each on 16 vCPUs (AMD EPYC, Intel Xeon).", "PBEsol points that relax a cluster, with the search for lower states (first steps chosen on PET-OMat-S v1.0.0, corrected to them), in the DFT code (52 atoms): 334 s on 16 vCPUs (Intel Xeon).", "rev-vdW-DF2 points that relax a cluster, with the search for lower states (first steps chosen on PET-OMat-S v1.0.0, corrected to them), in the DFT code (52 atoms): 211 s on 16 vCPUs (AMD EPYC).", "HSE06+D3(BJ) single point of a cluster on its slab, with the search for lower states, in the DFT code, 2 runs (52 atoms): 75 to 79 s each on one H200.", "r²SCAN+rVV10 single points of a cluster lifted off its slab, with the search for lower states, in the DFT code, 2 runs (4 atoms): 230 to 487 s each on 8 vCPUs (AMD EPYC, Intel Xeon).", "PBEsol points that relax a cluster, with the search for lower states, in the DFT code (52 atoms): 475 s on 16 vCPUs (Intel Xeon).", "rev-vdW-DF2 points that relax a cluster, with the search for lower states, in the DFT code (52 atoms): 374 s on 16 vCPUs (Intel Xeon)."]}